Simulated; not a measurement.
{"formula": "Ti10CuSb5", "space_group": "I422", "property": "plasma frequency and Fermi velocity", "method": {"name": "r²SCAN", "program": "The DFT code and BoltzTraP2 26.3.1", "known_error": "In our tests on 28 metals, its plasma frequencies missed the measured ones by 13% in the median and were mostly too high, most of all in the magnets Fe and FeSn, at 1.7 and 2.6 times the measured."}, "notes": ["BoltzTraP2 interpolated the bands from 210 irreducible k-points. The sums over the Fermi surface are at 300 K, without spin–orbit coupling. The plasma frequency is Drude's, unscreened. All electrons are taken to have one mean free path λ, which isn't calculated. Correlations that make electrons heavier are left out."], "structure": {"cell": {"a": 10.471, "c": 5.216}, "sites": [["Ti", "4c", 0, 0.5, 0], ["Ti", "16k", 0.0758, 0.2212, 0.2427], ["Cu", "2a", 0, 0, 0], ["Sb", "2b", 0, 0, 0.5], ["Sb", "8j", 0.1636, 0.6636, 0.25]], "relaxed_in": "r²SCAN", "starting_structure": "a guess, made by putting other elements into another crystal's structure, and relaxing or resizing it with learned potentials"}, "values": {"plasma_frequency_eV": 2.1, "rms_fermi_velocity_1e5_m_per_s": 2.17, "resistivity_times_mean_free_path_1e-16_ohm_m2": 26.6, "lowest_plasma_frequency_eV": 1.42, "highest_plasma_frequency_eV": 3.03, "resistivity_times_mean_free_path_along_best_axis_1e-16_ohm_m2": 14.0, "resistivity_times_mean_free_path_along_worst_axis_1e-16_ohm_m2": 48.1}, "ground_state": {"method": "r²SCAN", "program": "dft", "energy_above_hull_meV_per_atom": 0, "magnetic_order": "none"}, "notes_on_the_results": {"notes": ["The plasma frequency is 1.42 eV in the ab plane and 3.03 along c, with a root mean square of 2.10. On their own k-mesh, these sums have 0.64 states per eV and atom at the Fermi level.", "The resistivity times λ is 48.1 × 10⁻¹⁶ Ω m² in the ab plane and 14.0 along c, with a harmonic mean of 26.6."]}, "run_times": {"this_property": ["r²SCAN single point with band energies, 5 runs (16 atoms, 160 k-points): from 9 s (bands at 42 k-points) to 80 s (bands at 320 k-points) on 16 vCPUs (AMD EPYC), summing to 3.9 min.", "BoltzTraP2, band interpolation and Boltzmann transport, 3 runs (16 atoms, 10 bands): from 5 s (210 irreducible k-points) to 7 s (42 irreducible k-points) on 4 vCPUs (Intel Xeon), summing to 18 s.", "Together these used 63 vCPU-minutes."]}}